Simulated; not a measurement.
{"title": "Ordered monolayers of R–Si(OH)₃ (R = 1H,1H,2H,2H-perfluorohexyl) on hydroxylated α-Al₂O₃(0001), with 15.3 bridging OH per nm²", "method": "Plane-wave PAW DFT in VASP 6.6.1, at 0 K with no vibrations. rev-vdW-DF2 relaxed the structures, and r²SCAN+rVV10, optB88-vdW and BEEF-vdW are single points on those. The three vdW-DFs use VASP's recommended PAW datasets at 500 eV, and r²SCAN+rVV10 harder ones at 600 eV. The single points have real-space projectors, a dipole correction and on a metal a finer mesh of k-points than the relaxations. Smearing is Gaussian, of 0.15 eV on a metal and otherwise 0.03, and energies are extrapolated to none. At each density, rigid molecules with extended chains were packed from random starts, the learned potential PET-MAD-S with D3 relaxed and varied the best of those, and DFT relaxed the lowest few. The free molecule is the lowest of up to four conformers, with its chain extended.", "known_errors": "This kind of calculation missed our marks against measured monolayers, each of which was compared at its measured density, or else at the one with the lowest energy per molecule. For 33 layers the change of work function was off by 0.5 to 0.6 eV (69 to 87%, by the functional), mostly too negative, which is about as poor as guessing one value. Only 8 of those were measured from a clean face, and there rev-vdW-DF2 was off by 0.4 eV (56%). The tilts of 22 were off by 23° (109%), mostly too large. The thicknesses of 13 were off by 18%, and the densities of 18 by 19%, both mostly too small. The energies are unchecked. A second, harder search of 55 random layers found a packing over 0.1 eV lower for 3 of them, by up to 0.3 eV (16%). It moved their changes of work function, which depend strongly on the packing, by about 0.14 eV (12%) on average, and by up to 1.6 eV. Finer k-points moved 16 layers' energies by at most 0.02 eV (0.3% on average). The layer is a perfect crystal with at most three molecules in its cell, on a flat face. So small a cell can space the heads unevenly, which overstates a layer's crowding. A real layer has disordered chains, domains and pinholes, and may rebuild the face, as thiolates do on Cu, Ag and Au by binding adatoms. The search started from the stated form of the head, with acidic protons free to move, so another form may be lower. No barrier to forming the layer, or to its falling apart, was calculated. The energies leave out the entropy that a gas loses on binding, and any solvent, so they don't by themselves say which density forms. Its silanols aren't condensed with each other, as a real silane layer's partly are.", "face": {"name": "hydroxylated α-Al₂O₃(0001), with 15.3 bridging OH per nm²", "made": "The slab was cut from the bulk crystal, with 4 Al–O₃–Al layers, of which the lowest is held. Each outer Al was replaced by three H. Its back is bare and relaxed. It keeps the lattice constants of r²SCAN+rVV10, and was relaxed again in each layer's own cell."}, "molecule": {"formula": "C₆H₇F₉O₃Si", "smiles": "O[Si](O)(O)CCC(F)(F)C(F)(F)C(F)(F)C(F)(F)F", "R": "1H,1H,2H,2H-perfluorohexyl"}, "equation": "O–H* + R–Si(OH)₃ → O–Si(OH)₂R* + H₂O", "notation": "* marks what is on the face, and a negative energy is downhill from the clean face and the gas. A tilt is from the face's normal, and the thickness runs from the clean face's highest atom to each molecule's highest, both other than H, and is averaged over the cell's molecules. The change of work function is that of the vacuum level over the face, against that under the slab. It leaves out band bending.", "layers": [{"molecules_per_nm²": 3.41, "area_per_molecule_Å²": 29.3, "molecules_in_the_cell": 2, "k_points": "2×4", "energy_of_the_equation_per_molecule_eV": {"rev-vdW-DF2": -0.8, "r²SCAN+rVV10": -0.93, "optB88-vdW": -1.17, "BEEF-vdW": -0.44}, "energy_per_area_in_rev-vdW-DF2_eV_per_nm²": -2.7, "change_of_work_function_eV": {"rev-vdW-DF2": 1.29, "r²SCAN+rVV10": 1.35, "optB88-vdW": 1.3, "BEEF-vdW": 1.34}, "tilt_of_each_tail_degrees": [32, 22], "thickness_Å": 9.3, "gauche_bonds_within_the_cell's_tails": 0, "each_molecule's_bonds_to_the_face_Å": ["Si–O 1.63", "Si–O 1.65"], "packings_relaxed_with_the_potential": 80, "DFT's_other_packings_above_it_eV_per_molecule": [0.02, 0.1]}, {"molecules_per_nm²": 2.56, "area_per_molecule_Å²": 39.1, "molecules_in_the_cell": 1, "k_points": "2×4", "energy_of_the_equation_per_molecule_eV": {"rev-vdW-DF2": -0.74, "r²SCAN+rVV10": -0.87, "optB88-vdW": -1.08, "BEEF-vdW": -0.43}, "energy_per_area_in_rev-vdW-DF2_eV_per_nm²": -1.9, "change_of_work_function_eV": {"rev-vdW-DF2": 0.86, "r²SCAN+rVV10": 0.91, "optB88-vdW": 0.86, "BEEF-vdW": 0.89}, "tilt_of_each_tail_degrees": [41], "thickness_Å": 8.4, "gauche_bonds_within_the_cell's_tails": 0, "each_molecule's_bonds_to_the_face_Å": ["Si–O 1.64"], "packings_relaxed_with_the_potential": 80, "DFT's_other_packings_above_it_eV_per_molecule": [0.01, 0.01]}], "between_the_densities": {"molecules_per_nm²_with_the_lowest_energy_per_molecule": {"rev-vdW-DF2": 3.41, "r²SCAN+rVV10": 3.41, "optB88-vdW": 3.41, "BEEF-vdW": 3.41}, "one_density_is_within_0.05_eV_of_the_lowest_in_every_method": true, "energy_of_each_added_molecule_eV": {"from 2.56 to 3.41 per nm²": {"rev-vdW-DF2": -1.0, "r²SCAN+rVV10": -1.1, "optB88-vdW": -1.5, "BEEF-vdW": -0.5}}, "note": "An added molecule's energy is a small difference between two layers, which magnifies their errors several times."}, "structure_of_one_layer": {"molecules_per_nm²": 3.41, "cell_Å": [[1.797, 12.447, 0.0], [-4.491, 1.556, 0.0], [0.0, 0.0, 36.0]], "atoms_Å": ["Al -4.49 1.56 1.00 held", "O 1.12 8.37 1.14 held", "O -0.62 3.01 1.14 held", "O -3.19 2.62 1.14 held", "Al -3.59 4.15 2.00 held", "Al -1.80 2.08 2.30", "O -3.88 5.60 3.31", "O -0.21 1.63 3.30", "O -2.19 3.67 3.30", "Al -1.79 9.33 4.19", "Al -3.60 4.16 4.64", "O -0.65 3.23 5.53", "O -3.36 2.54 5.52", "O -2.28 5.13 5.51", "Al -1.79 2.05 6.42", "Al -0.92 4.67 6.81", "O -1.97 3.58 7.92", "O -0.31 8.95 7.84", "O -2.20 10.92 7.63", "H -1.46 11.58 7.61", "Al -0.90 4.67 1.00 held", "O -1.57 0.59 1.14 held", "O -1.52 7.68 1.14 held", "O 0.40 5.74 1.14 held", "Al 0.00 7.26 2.00 held", "Al -2.69 6.74 2.30", "O -0.28 8.71 3.30", "O -1.12 6.30 3.30", "O -3.09 8.34 3.30", "Al -4.49 1.55 4.16", "Al 0.00 7.26 4.64", "O -1.51 7.91 5.52", "O 0.21 5.62 5.48", "O -3.20 9.82 5.52", "Al -2.69 6.74 6.42", "Al -1.80 9.35 6.79", "O -3.00 8.25 7.62", "H -2.76 7.98 8.52", "O -2.94 1.08 7.55", "H -2.74 1.16 8.50", "O -0.41 1.56 7.66", "H -4.22 3.83 7.61", "Al -1.80 9.34 1.00 held", "O -2.47 5.26 1.14 held", "O -2.42 12.34 1.14 held", "O -0.50 10.40 1.14 held", "Al -0.90 11.93 2.00 held", "Al 0.90 9.85 2.30", "O -1.18 13.38 3.29", "O -2.01 10.96 3.31", "O 0.50 11.44 3.29", "Al -0.90 4.68 4.19", "Al -0.89 11.92 4.64", "O -2.42 12.57 5.48", "O -0.68 10.28 5.52", "O 0.42 12.94 5.46", "Al 0.91 9.88 6.45", "Al -0.00 0.03 6.75", "O 0.64 11.38 7.57", "H 0.49 11.25 8.53", "O -3.84 5.77 7.56", "H -3.53 5.75 8.50", "O -1.30 6.24 7.65", "H -0.49 6.80 7.64", "Si -2.25 3.69 9.52", "O -0.88 3.79 10.50", "O -2.97 5.11 9.94", "C -3.21 2.25 10.29", "C -3.43 2.47 11.80", "C -4.38 1.42 12.35", "F -5.65 1.61 11.79", "F -3.99 0.14 11.98", "C -4.56 1.45 13.90", "F -3.32 1.38 14.48", "F -5.11 2.66 14.21", "C -5.44 0.31 14.51", "F -6.67 0.32 13.90", "F -4.86 -0.90 14.26", "C -5.67 0.38 16.05", "F -6.55 -0.59 16.40", "F -6.16 1.58 16.43", "F -4.51 0.16 16.71", "H -0.96 4.54 11.13", "H -3.93 5.12 10.24", "H -2.65 1.31 10.19", "H -4.18 2.15 9.78", "H -3.87 3.45 12.02", "H -2.48 2.40 12.36", "Si -0.09 8.93 9.47", "O 1.38 8.52 10.08", "O -0.36 10.54 9.92", "C -1.17 7.75 10.44", "C -1.15 8.07 11.94", "C -2.02 7.11 12.73", "F -3.31 7.11 12.25", "F -1.55 5.80 12.62", "C -2.11 7.45 14.25", "F -0.84 7.53 14.76", "F -2.67 8.70 14.35", "C -2.92 6.47 15.15", "F -4.22 6.46 14.73", "F -2.43 5.20 15.03", "C -2.92 6.80 16.68", "F -3.79 5.97 17.30", "F -3.31 8.08 16.90", "F -1.70 6.62 17.21", "H 2.16 8.97 9.68", "H -0.06 10.81 10.81", "H -0.77 6.74 10.26", "H -2.22 7.73 10.12", "H -1.55 9.08 12.12", "H -0.13 8.03 12.36"]}, "run_times": ["rev-vdW-DF2 relaxation of a molecule in VASP, with the learned potential PET-MAD-S choosing the steps, 3 runs (26 atoms): 487 to 649 s each on 32 vCPUs (AMD EPYC, Intel Xeon).", "single points of a molecule in VASP, in rev-vdW-DF2, optB88-vdW, BEEF-vdW (26 atoms): 367 s on 32 vCPUs (Intel Xeon).", "single points of a molecule in VASP, in r²SCAN+rVV10 (26 atoms): 333 s on 32 vCPUs (AMD EPYC).", "rev-vdW-DF2 relaxation of a molecule in VASP, with the learned potential PET-MAD-S choosing the steps (3 atoms): 206 s on 8 vCPUs (AMD EPYC).", "single points of a molecule in VASP, in rev-vdW-DF2, optB88-vdW, BEEF-vdW (3 atoms): 410 s on 8 vCPUs (AMD EPYC).", "single points of a molecule in VASP, in r²SCAN+rVV10 (3 atoms): 295 s on 8 vCPUs (AMD EPYC).", "search over packings with the learned potential PET-MAD-S and D3 (112 atoms): 418 s on 32 vCPUs (Intel Xeon).", "rev-vdW-DF2 relaxation in VASP, with the learned potential PET-MAD-S choosing the steps, 8 runs (66 to 112 atoms): 603 to 1,253 s each on 32 vCPUs (AMD EPYC, Intel Xeon).", "single points in VASP, in rev-vdW-DF2, optB88-vdW, BEEF-vdW, 3 runs (66 to 112 atoms): 675 to 899 s each on 32 vCPUs (AMD EPYC, Intel Xeon).", "single points in VASP, in r²SCAN+rVV10, 4 runs (44 to 112 atoms): 742 to 1,528 s each on 32 vCPUs (AMD EPYC).", "single points in VASP, in rev-vdW-DF2, with spin, 2 runs (67 to 112 atoms): 594 to 657 s each on 32 vCPUs (AMD EPYC, Intel Xeon).", "search over packings with the learned potential PET-MAD-S and D3 (67 atoms): 406 s on 16 vCPUs (AMD EPYC).", "rev-vdW-DF2 relaxation in VASP, with the learned potential PET-MAD-S choosing the steps, 2 runs (44 atoms): 589 to 816 s each on 16 vCPUs (AMD EPYC).", "single points in VASP, in rev-vdW-DF2, optB88-vdW, BEEF-vdW (44 atoms): 542 s on 16 vCPUs (AMD EPYC)."]}